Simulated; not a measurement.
{"material": "P6/mmm NbB₂(11-20) on Cmc2₁ Si₂N₂O(110)", "family": "metals on semiconductors and insulators", "design": {"substrate": "Si2N2O", "film": "NbB2", "fit": 1}, "method": "One abrupt interface between two stoichiometric slabs in vacuum, at 0 K, with the film strained to the substrate. Indices are on the axes of each space group's standard setting. Each crystal was relaxed beforehand in r²SCAN+rVV10 in VASP. The learned potential PET-MAD ranked its faces and endings, and with D3 chose the arrangement, and but for magnetic metals and some other magnets set the film's thinning and inner displacements and each slab's far face, which DFT holds as they are. r²SCAN+rVV10 in our DFT code (PAW, 480 eV, dipole correction) relaxed up to 6 Å on each side of the interface, and the same atoms of each slab alone, for up to three pairs of endings. The values are those of the pair with the highest work of separation less the cost of its two cuts, which is the potential's less what the bare slabs gain in DFT. Band edges are those of the unstrained bulk crystals in HSE06, plus any spin–orbit shift from r²SCAN in VASP, lined up by the atoms' potentials in each slab's middle, and followed to the interface along any field there.", "check_against_measurements": {"summary": "The barriers were compared with published measurements on 249 pairs, whatever face was measured and with a pair's two barriers related by its measured gap, and were 0.45 eV off for electrons and 0.53 for holes (root mean square), with the largest misses on wide gaps. Their differences between two substrates under one metal beat predicting none, though for electrons only narrowly without the gaps of over 5 eV, but those between two metals on one substrate didn't: they were 0.44 eV off against 0.38, though 70% of those measured at 0.2 eV or more had the right sign. The works were compared with those of 62 pairs, mostly from liquid drops on ceramics or glass and then raised by 28% (the median by which the solid metals' calculated surface energies exceed their liquids' measured surface tensions), and were 0.76 J/m² too high on average, most of all on nitrides, SiC and diamond, and their differences were worse than predicting none (1.04 against 0.54 J/m²). The dipole is unchecked. Where two metals' barriers were calculated to differ by 0.65 eV or more, the measured difference was typically a third of that, so a ranking of metals is the calculation's, and may not hold in real contacts. The 25 electron barriers that were calculated at 0.6 eV or less, with 1.5 eV or more for holes, were 0.5 eV too low on average. About a fifth of the library was added after this comparison: most of its magnets, ordered alloys and semimetals, every crystal of over 24 atoms, and those with Pr, Nd or a noble gas. Eleven electron barriers with those metals, seven of them Cr's, were then 0.77 eV off, or 0.43 without Cr on BN, which was 2.2 eV too low. Three more were stopped unfinished.", "properties": {"electron barrier": {"bar": "missed, with an error in a change of substrate of 0.63 eV, against a bar of 0.40 and 1.31 for predicting no change", "least_change_taken_as_resolved": "0.65 eV"}, "hole barrier": {"bar": "missed, with an error in a change of substrate of 0.80 eV, against a bar of 0.40 and 1.71 for predicting no change", "least_change_taken_as_resolved": "0.8 eV"}}, "failed": {"a barrier's change between two metals on one substrate": "an error of 0.44 eV, against a bar of 0.40 and 0.38 for predicting no change", "work of separation": "an error in a change of 1.04 J/m², against a bar of 0.45 and 0.54 for predicting no change"}}, "known_limit": "Against measurements of liquid metals on crystals with a gap, this method's works of separation did worse than predicting no change. They are those of ideal, clean faces, and can be many times the measured ones, above all on diamond, SiC and nitrides.", "warnings": ["Nothing tests how far the two crystals would react in time, or whether this interface could be grown. Other faces, endings or oxygen contents can give very different values."], "substrate": {"formula": "Si2N2O", "space_group": "Cmc2_1", "lattice_lengths_A": [8.874, 5.489, 4.849], "face": "(110)", "cells_in_the_ending": 1, "outer_planes_before_relaxing": "SiN, O at 0.6 Å, N at 1.2 Å, Si₂ at 1.6 Å", "on_the_relaxed_bare_face": "each element's outermost atom lies at a depth of 0.0 Å for N, 0.4 Å for Si and 0.5 Å for O", "hse06_gap_eV": 6.65, "r2scan_rvv10_gap_without_spin_orbit_coupling_eV": 5.54, "spin_orbit_coupling_included": false, "bare_ionisation_energy_eV": 7.83, "bare_electron_affinity_eV": 1.18}, "film": {"formula": "NbB2", "space_group": "P6/mmm", "lattice_lengths_A": [3.098, 3.098, 3.32], "face": "(11-20)", "cells_in_the_ending": 1, "outer_planes_before_relaxing": "NbB₂, NbB₂ at 1.5 Å", "on_the_relaxed_bare_face": "each element's outermost atom lies at a depth of 0.0 Å for B and 0.1 Å for Nb", "note": "The lattice lengths are the unstrained crystal's, and the bare levels the strained film's.", "bare_work_function_eV": 4.67}, "fit": "3 cells of NbB₂(11-20) on 2 of Si₂N₂O(110), with [1-100] along [1-10], in 50.6 Å² and 152 atoms; the film is strained by −2.6% and −2.8% in the plane and +1.7% along its normal", "values": {"electron_barrier_eV": 3.36, "hole_barrier_eV": 3.29, "work_of_separation_J_per_m2": 2.17, "shortest_distance_across_A": 1.58, "interface_dipole_eV": 0.13}, "standard_errors": {}, "definitions": {"electron_barrier_eV": "The substrate's conduction edge less the Fermi level.", "hole_barrier_eV": "The Fermi level less the substrate's valence edge.", "work_of_separation_J_per_m2": "The energy to part the interface into two relaxed slabs, with the film still strained.", "shortest_distance_across_A": "The shortest distance between an atom of the substrate and one of the film.", "interface_dipole_eV": "How far joining raises the film's levels against the substrate's, from where a common vacuum level puts them."}, "search": ["the learned potential PET-MAD, with D3's dispersion, relaxed 32 placings, and has a work of separation of 2.23 J/m² for this one", "Si₂N₂O ends, before relaxing and in one cell of its face, in SiN, O at 0.6 Å, N at 1.2 Å, Si₂ at 1.6 Å", "NbB₂ ends, before relaxing and in one cell of its face, in NbB₂, NbB₂ at 1.5 Å"], "other_endings": [], "bonding": "shortest distance across 1.58 Å (B–N, the film's atom first); contacts within 1.17 times their covalent radii and 0.7 Å of both atoms' shortest: B–N 2.0 per nm² at 1.58 Å, B–Si 4.0 per nm² at 1.97–2.07 Å, Nb–N 4.0 per nm² at 2.17–2.69 Å, Nb–Si 2.0 per nm² at 2.70 Å", "structure": {"cell_A": [[0.0, 5.217, 0.0], [-9.698, 0.0, 0.0], [0.0, 0.0, 43.2]], "symbols": "N Si O N Si Si N O Si N N Si O N Si Si N O Si N N Si O N Si Si N O Si N N Si O N Si Si N O Si N N Si O N Si Si N O Si N N Si O N Si Si N O Si N N Si O N Si Si N O Si N N Si O N Si Si N O Si N Nb B B Nb B B Nb B B Nb B B Nb B B Nb B B Nb B B Nb B B Nb B B Nb B B Nb B B Nb B B Nb B B Nb B B Nb B B Nb B B Nb B B Nb B B Nb B B Nb B B Nb B B Nb B B Nb B B Nb B B", "substrate_atoms": 80, "positions_from_the_learned_potential_A": [[-4.12, 2.26, 6.66], [-2.62, 2.62, 7.08], [-2.03, 4.1, 7.19], [-1.67, 1.46, 7.82], [-9.67, 1.68, 8.06], [-2.42, 0.01, 8.34], [-4.1, 0.19, 8.63], [-4.63, 2.77, 9.3], [-0.0, 4.31, 9.75], [-1.68, 4.71, 9.8], [-4.1, 4.51, 11.28], [-2.43, 4.88, 11.35], [-2.17, 1.17, 11.88], [-1.68, 3.77, 12.44], [-0.0, 4.01, 12.76], [-2.43, 2.33, 12.99], [-4.1, 2.56, 13.31], [-4.59, 5.16, 13.87], [-0.0, 1.45, 14.41], [-1.68, 1.84, 14.47], [-4.1, 1.61, 15.95], [-2.43, 1.99, 16.01], [-2.17, 3.5, 16.55], [-1.68, 0.89, 17.11], [-0.0, 1.12, 17.42], [-2.43, 4.66, 17.66], [-4.1, 4.89, 17.98], [-4.59, 2.27, 18.54], [-0.01, 3.79, 19.06], [-1.67, 4.21, 19.18], [-4.08, 3.85, 20.62], [-2.43, 4.31, 20.74], [-2.29, 0.57, 21.44], [-1.67, 3.17, 21.81], [-9.7, 3.4, 22.02], [-2.39, 1.77, 22.54], [-4.01, 2.22, 23.03], [-4.57, 4.86, 23.0], [-9.5, 0.81, 23.72], [-1.5, 1.27, 24.01], [-8.97, 2.26, 6.66], [-7.47, 2.62, 7.08], [-6.88, 4.1, 7.19], [-6.52, 1.46, 7.82], [-4.82, 1.68, 8.06], [-7.27, 0.01, 8.34], [-8.95, 0.19, 8.63], [-9.48, 2.77, 9.3], [-4.85, 4.31, 9.75], [-6.53, 4.71, 9.8], [-8.95, 4.51, 11.28], [-7.28, 4.88, 11.35], [-7.02, 1.17, 11.88], [-6.52, 3.77, 12.44], [-4.85, 4.01, 12.76], [-7.27, 2.33, 12.99], [-8.95, 2.56, 13.31], [-9.44, 5.16, 13.87], [-4.85, 1.45, 14.41], [-6.52, 1.84, 14.47], [-8.95, 1.61, 15.95], [-7.27, 1.99, 16.01], [-7.02, 3.5, 16.55], [-6.52, 0.89, 17.11], [-4.85, 1.12, 17.42], [-7.27, 4.66, 17.66], [-8.95, 4.89, 17.98], [-9.44, 2.27, 18.54], [-4.84, 3.78, 19.07], [-6.51, 4.17, 19.12], [-8.93, 3.94, 20.58], [-7.27, 4.38, 20.64], [-7.03, 0.71, 21.07], [-6.51, 3.31, 21.75], [-4.84, 3.53, 22.13], [-7.3, 1.85, 22.2], [-8.99, 1.95, 22.52], [-9.39, 4.55, 23.11], [-5.05, 0.97, 23.77], [-6.63, 1.47, 23.68], [-3.64, 5.04, 36.48], [-5.26, 3.29, 36.54], [-5.26, 1.58, 36.54], [-3.64, 2.44, 35.01], [-5.26, 0.7, 34.99], [-5.26, 4.17, 34.99], [-3.64, 5.05, 33.42], [-5.26, 3.31, 33.42], [-5.26, 1.57, 33.42], [-3.64, 2.44, 31.86], [-5.26, 0.7, 31.86], [-5.26, 4.18, 31.86], [-3.63, 5.05, 30.28], [-5.26, 3.31, 30.29], [-5.25, 1.57, 30.29], [-3.63, 2.44, 28.74], [-5.25, 0.7, 28.73], [-5.25, 4.18, 28.73], [-3.6, 5.04, 27.16], [-5.25, 3.3, 27.18], [-5.24, 1.57, 27.16], [-3.67, 2.48, 25.63], [-5.15, 0.63, 25.71], [-5.27, 4.17, 25.66], [-6.87, 5.04, 36.48], [-8.49, 3.29, 36.54], [-8.49, 1.58, 36.54], [-6.87, 2.44, 35.01], [-8.49, 0.7, 34.99], [-8.49, 4.17, 34.99], [-6.87, 5.05, 33.42], [-8.49, 3.31, 33.42], [-8.49, 1.57, 33.42], [-6.87, 2.44, 31.86], [-8.49, 0.7, 31.86], [-8.49, 4.18, 31.86], [-6.87, 5.05, 30.28], [-8.49, 3.31, 30.29], [-8.49, 1.57, 30.29], [-6.87, 2.43, 28.73], [-8.49, 0.7, 28.72], [-8.49, 4.18, 28.74], [-6.88, 5.04, 27.13], [-8.48, 3.3, 27.19], [-8.51, 1.57, 27.12], [-6.87, 2.42, 25.62], [-8.59, 0.64, 25.58], [-8.48, 4.16, 25.67], [-0.41, 5.04, 36.48], [-2.02, 3.29, 36.54], [-2.02, 1.58, 36.54], [-0.41, 2.44, 35.01], [-2.02, 0.7, 34.99], [-2.02, 4.17, 34.99], [-0.41, 5.05, 33.42], [-2.02, 3.31, 33.42], [-2.02, 1.57, 33.42], [-0.41, 2.44, 31.86], [-2.02, 0.7, 31.86], [-2.02, 4.18, 31.86], [-0.41, 5.05, 30.28], [-2.02, 3.31, 30.3], [-2.02, 1.57, 30.29], [-0.42, 2.44, 28.72], [-2.02, 0.7, 28.71], [-2.02, 4.17, 28.75], [-0.43, 5.03, 27.17], [-2.04, 3.31, 27.16], [-2.03, 1.57, 27.07], [-0.42, 2.5, 25.68], [-1.99, 0.62, 25.37], [-2.03, 4.17, 25.63]], "relaxed_positions_A": [[-4.12, 2.26, 6.66], [-2.62, 2.62, 7.08], [-2.03, 4.1, 7.19], [-1.67, 1.46, 7.82], [-9.67, 1.68, 8.06], [-2.42, 0.01, 8.34], [-4.1, 0.19, 8.63], [-4.63, 2.77, 9.3], [-0.0, 4.31, 9.75], [-1.68, 4.71, 9.8], [-4.1, 4.51, 11.28], [-2.43, 4.88, 11.35], [-2.17, 1.17, 11.88], [-1.68, 3.77, 12.44], [-0.0, 4.01, 12.76], [-2.43, 2.33, 12.99], [-4.1, 2.56, 13.31], [-4.59, 5.16, 13.87], [-0.0, 1.45, 14.41], [-1.68, 1.84, 14.47], [-4.1, 1.61, 15.95], [-2.43, 1.99, 16.01], [-2.17, 3.5, 16.55], [-1.68, 0.89, 17.11], [-0.0, 1.12, 17.42], [-2.43, 4.66, 17.66], [-4.1, 4.89, 17.98], [-4.59, 2.27, 18.54], [-0.01, 3.79, 19.06], [-1.67, 4.21, 19.18], [-4.07, 3.85, 20.62], [-2.43, 4.31, 20.74], [-2.28, 0.58, 21.43], [-1.67, 3.17, 21.82], [-9.68, 3.39, 22.02], [-2.38, 1.77, 22.54], [-4.01, 2.21, 23.03], [-4.57, 4.84, 23.01], [-9.48, 0.79, 23.72], [-1.47, 1.25, 24.0], [-8.97, 2.26, 6.66], [-7.47, 2.62, 7.08], [-6.88, 4.1, 7.19], [-6.52, 1.46, 7.82], [-4.82, 1.68, 8.06], [-7.27, 0.01, 8.34], [-8.95, 0.19, 8.63], [-9.48, 2.77, 9.3], [-4.85, 4.31, 9.75], [-6.53, 4.71, 9.8], [-8.95, 4.51, 11.28], [-7.28, 4.88, 11.35], [-7.02, 1.17, 11.88], [-6.52, 3.77, 12.44], [-4.85, 4.01, 12.76], [-7.27, 2.33, 12.99], [-8.95, 2.56, 13.31], [-9.44, 5.16, 13.87], [-4.85, 1.45, 14.41], [-6.52, 1.84, 14.47], [-8.95, 1.61, 15.95], [-7.27, 1.99, 16.01], [-7.02, 3.5, 16.55], [-6.52, 0.89, 17.11], [-4.85, 1.12, 17.42], [-7.27, 4.66, 17.66], [-8.95, 4.89, 17.98], [-9.44, 2.27, 18.54], [-4.84, 3.77, 19.08], [-6.51, 4.17, 19.12], [-8.92, 3.93, 20.58], [-7.26, 4.37, 20.64], [-6.99, 0.69, 21.09], [-6.5, 3.29, 21.75], [-4.84, 3.51, 22.14], [-7.29, 1.83, 22.21], [-8.98, 1.92, 22.5], [-9.36, 4.53, 23.11], [-5.04, 0.96, 23.78], [-6.63, 1.47, 23.69], [-3.67, 5.06, 36.52], [-5.28, 3.3, 36.58], [-5.28, 1.6, 36.58], [-3.67, 2.45, 35.05], [-5.28, 0.71, 35.04], [-5.28, 4.19, 35.04], [-3.67, 5.06, 33.46], [-5.28, 3.32, 33.46], [-5.28, 1.58, 33.46], [-3.67, 2.45, 31.9], [-5.28, 0.71, 31.9], [-5.28, 4.19, 31.9], [-3.66, 5.07, 30.31], [-5.28, 3.32, 30.32], [-5.28, 1.58, 30.33], [-3.66, 2.45, 28.76], [-5.28, 0.72, 28.75], [-5.28, 4.2, 28.76], [-3.65, 5.06, 27.21], [-5.3, 3.31, 27.19], [-5.27, 1.59, 27.18], [-3.71, 2.51, 25.69], [-5.17, 0.66, 25.73], [-5.31, 4.2, 25.67], [-6.9, 5.06, 36.52], [-8.52, 3.3, 36.58], [-8.52, 1.6, 36.58], [-6.9, 2.45, 35.05], [-8.52, 0.71, 35.04], [-8.52, 4.19, 35.04], [-6.9, 5.06, 33.46], [-8.52, 3.32, 33.46], [-8.52, 1.58, 33.46], [-6.9, 2.45, 31.9], [-8.51, 0.71, 31.9], [-8.51, 4.19, 31.9], [-6.91, 5.07, 30.31], [-8.52, 3.32, 30.32], [-8.52, 1.58, 30.33], [-6.91, 2.45, 28.75], [-8.52, 0.72, 28.73], [-8.51, 4.2, 28.76], [-6.91, 5.07, 27.17], [-8.49, 3.32, 27.19], [-8.53, 1.59, 27.13], [-6.88, 2.44, 25.62], [-8.62, 0.66, 25.6], [-8.48, 4.18, 25.67], [-0.44, 5.06, 36.52], [-2.05, 3.3, 36.58], [-2.05, 1.6, 36.58], [-0.43, 2.45, 35.05], [-2.05, 0.71, 35.04], [-2.05, 4.19, 35.04], [-0.43, 5.06, 33.46], [-2.05, 3.32, 33.46], [-2.05, 1.58, 33.46], [-0.43, 2.45, 31.9], [-2.05, 0.71, 31.9], [-2.05, 4.19, 31.9], [-0.43, 5.07, 30.31], [-2.05, 3.32, 30.32], [-2.05, 1.58, 30.33], [-0.44, 2.45, 28.72], [-2.05, 0.73, 28.73], [-2.05, 4.19, 28.77], [-0.45, 5.06, 27.2], [-2.07, 3.34, 27.17], [-2.07, 1.59, 27.09], [-0.46, 2.52, 25.69], [-2.01, 0.65, 25.36], [-2.06, 4.21, 25.66]], "largest_force_eV_per_A": 0.058}, "run_times": ["structure search with the learned potential PET-MAD and D3 (152 atoms): 477 s on 16 vCPUs (AMD EPYC).", "r²SCAN+rVV10 potentials and edges of a bulk crystal in our DFT code (10 atoms): 12 s on 16 vCPUs (AMD EPYC).", "HSE06 band edges of a bulk crystal in our DFT code (10 atoms): 7 s on 16 vCPUs (AMD EPYC).", "r²SCAN+rVV10 relaxation of a slab in our DFT code, 3 runs (72 to 152 atoms): 38 to 232 s each on 16 vCPUs (AMD EPYC, Intel Xeon).", "r²SCAN+rVV10 single point of a slab in our DFT code, 3 runs (72 to 152 atoms): 37 to 194 s each on 16 vCPUs (AMD EPYC, Intel Xeon)."]}